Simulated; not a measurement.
{"material": "P6₃mc GaN(10-10) on Pa-3 MgTe₂(100)", "family": "junctions of semiconductors and insulators", "design": {"substrate": "MgTe2", "film": "GaN", "fit": 1}, "method": "One abrupt interface between two stoichiometric slabs in vacuum, at 0 K, with the film strained to the substrate. Indices are on the axes of each space group's standard setting. Each crystal was relaxed beforehand in r²SCAN+rVV10 in VASP. The learned potential PET-MAD ranked its faces and endings, and with D3 chose the arrangement, and but for magnetic metals and some other magnets set the film's thinning and inner displacements and each slab's far face, which DFT holds as they are. r²SCAN+rVV10 in our DFT code (PAW, 480 eV, dipole correction) relaxed up to 6 Å on each side of the interface, and the same atoms of each slab alone, for up to three pairs of endings. The values are those of the pair with the highest work of separation less the cost of its two cuts, which is the potential's less what the bare slabs gain in DFT. Band edges are those of the unstrained bulk crystals in HSE06, plus any spin–orbit shift from r²SCAN in VASP, lined up by the atoms' potentials in each slab's middle, and followed to the interface along any field there.", "check_against_measurements": {"summary": "The valence offsets were compared with published measurements on 103 pairs, whatever face was measured, and the conduction offsets on 40, many of them derived from measured gaps. They were 0.91 and 0.93 eV off (root mean square). Half of the valence offsets were within 0.38 eV, but 19 missed by over 1 eV, and the worst by 3.9 eV. Sorted afterwards, those with a face that is said to be made neutral by a partly filled plane, or with a warning of a field, did no better than predicting no change, and those with a gap of over 6 eV were about 1.2 eV off. The work and the dipole are unchecked. About a fifth of the library was added after this comparison: most of its magnets, ordered alloys and semimetals, every crystal of over 24 atoms, and those with Pr, Nd or a noble gas.", "properties": {"valence offset": {"bar": "missed, with a mean error in a change of 0.92 eV, against a bar of 0.35 and 1.76 for predicting no change", "least_change_taken_as_resolved": "0.95 eV"}, "conduction offset": {"bar": "missed, with a mean error in a change of 0.70 eV, against a bar of 0.35 and 1.42 for predicting no change", "least_change_taken_as_resolved": "0.95 eV"}}}, "warnings": ["Nothing tests how far the two crystals would react in time, or whether this interface could be grown. Other faces, endings or oxygen contents can give very different values."], "caution": "Some of these results are doubtful; see the notes after them.", "substrate": {"formula": "MgTe2", "space_group": "Pa-3", "lattice_lengths_A": [7.043, 7.043, 7.043], "face": "(100)", "cells_in_the_ending": 1, "outer_planes_before_relaxing": "Te₂, Mg₂ at 0.8 Å, Te₂ at 1.6 Å", "on_the_relaxed_bare_face": "each element's outermost atom lies at a depth of 0.0 Å for Te and 1.1 Å for Mg", "hse06_gap_eV": 1.74, "r2scan_rvv10_gap_without_spin_orbit_coupling_eV": 1.33, "spin_orbit_coupling_included": true, "bare_ionisation_energy_eV": 5.52, "bare_electron_affinity_eV": 3.78}, "film": {"formula": "GaN", "space_group": "P6_3mc", "lattice_lengths_A": [3.182, 3.182, 5.183], "face": "(10-10)", "cells_in_the_ending": 1, "outer_planes_before_relaxing": "GaN, GaN at 0.9 Å, GaN at 2.8 Å", "on_the_relaxed_bare_face": "each element's outermost atom lies at a depth of 0.0 Å for N and 0.2 Å for Ga", "note": "The lattice lengths are the unstrained crystal's, and the bare levels the strained film's.", "hse06_gap_eV": 3.2, "r2scan_rvv10_gap_without_spin_orbit_coupling_eV": 2.32, "spin_orbit_coupling_included": true, "bare_ionisation_energy_eV": 6.45, "bare_electron_affinity_eV": 3.25}, "fit": "6 cells of GaN(10-10) on 2 of MgTe₂(100), with [0001] along [011], in 99.2 Å² and 252 atoms; the film is strained by +4.3% and −3.9% in the plane and −0.4% along its normal", "values": {"valence_offset_eV": -1.69, "conduction_offset_eV": -0.23, "work_of_separation_J_per_m2": 1.23, "shortest_distance_across_A": 2.07, "interface_dipole_eV": -0.76, "alignment": "staggered (type II), with the lower conduction edge in GaN and the higher valence edge in MgTe₂"}, "standard_errors": {}, "definitions": {"valence_offset_eV": "The film's valence edge less the substrate's.", "conduction_offset_eV": "The film's conduction edge less the substrate's.", "work_of_separation_J_per_m2": "The energy to part the interface into two relaxed slabs, with the film still strained.", "shortest_distance_across_A": "The shortest distance between an atom of the substrate and one of the film.", "interface_dipole_eV": "How far joining raises the film's levels against the substrate's, from where a common vacuum level puts them."}, "search": ["the learned potential PET-MAD, with D3's dispersion, relaxed 32 placings, and has a work of separation of 1.25 J/m² for this one", "MgTe₂ ends, before relaxing and in one cell of its face, in Te₂, Mg₂ at 0.8 Å, Te₂ at 1.6 Å", "GaN ends, before relaxing and in one cell of its face, in GaN, GaN at 0.9 Å, GaN at 2.8 Å"], "other_endings": [], "bonding": "shortest distance across 2.07 Å (N–Mg, the film's atom first); contacts within 1.17 times their covalent radii and 0.7 Å of both atoms' shortest: N–Mg 4.0 per nm² at 2.07–2.10 Å, N–Te 1.0 per nm² at 2.40 Å, Ga–Te 5.0 per nm² at 2.63–2.78 Å", "structure": {"cell_A": [[7.043, 7.043, 0.0], [-7.043, 7.043, 0.0], [0.0, 0.0, 56.0]], "symbols": "Te Te Mg Mg Te Te Te Te Mg Mg Te Te Te Te Mg Mg Te Te Te Te Mg Mg Te Te Te Te Mg Mg Te Te Te Te Mg Mg Te Te Te Te Mg Mg Te Te Te Te Mg Mg Te Te Te Te Mg Mg Te Te Te Te Mg Mg Te Te Te Te Mg Mg Te Te Te Te Mg Mg Te Te Te Te Mg Mg Te Te Te Te Mg Mg Te Te Ga N Ga N Ga N Ga N Ga N Ga N Ga N Ga N Ga N Ga N Ga N Ga N Ga N Ga N Ga N Ga N Ga N Ga N Ga N Ga N Ga N Ga N Ga N Ga N Ga N Ga N Ga N Ga N Ga N Ga N Ga N Ga N Ga N Ga N Ga N Ga N Ga N Ga N Ga N Ga N Ga N Ga N Ga N Ga N Ga N Ga N Ga N Ga N Ga N Ga N Ga N Ga N Ga N Ga N Ga N Ga N Ga N Ga N Ga N Ga N Ga N Ga N Ga N Ga N Ga N Ga N Ga N Ga N Ga N Ga N Ga N Ga N Ga N Ga N Ga N Ga N Ga N Ga N Ga N Ga N Ga N Ga N Ga N Ga N", "substrate_atoms": 84, "positions_from_the_learned_potential_A": [[4.35, 6.11, 6.91], [-0.82, 9.63, 6.9], [6.91, 7.02, 7.98], [-3.38, 10.53, 7.98], [-4.32, 7.76, 8.43], [0.8, 4.24, 8.43], [4.34, 4.35, 10.57], [-0.83, 7.88, 10.57], [0.04, 3.55, 11.25], [-3.57, 7.07, 11.25], [2.72, 2.72, 12.09], [0.8, 6.25, 12.09], [4.32, 6.25, 14.02], [-0.8, 9.77, 14.02], [0.0, 0.0, 14.82], [3.52, 3.52, 14.82], [-4.32, 7.84, 15.61], [0.8, 4.32, 15.61], [4.32, 4.32, 17.54], [-0.8, 7.84, 17.54], [0.0, 3.52, 18.34], [-3.52, 7.04, 18.34], [2.72, 2.72, 19.14], [0.8, 6.25, 19.14], [4.32, 6.25, 21.06], [-0.8, 9.77, 21.06], [0.0, 0.0, 21.86], [3.52, 3.52, 21.86], [-4.32, 7.84, 22.66], [0.8, 4.32, 22.66], [4.32, 4.32, 24.58], [-0.8, 7.84, 24.58], [0.03, 3.51, 25.37], [-3.59, 7.04, 25.3], [-4.28, 9.75, 26.19], [0.8, 6.19, 26.16], [4.27, 6.19, 29.15], [-0.68, 9.72, 28.18], [-0.55, 0.69, 29.73], [-2.9, 10.16, 29.79], [-4.52, 8.0, 29.27], [1.07, 4.11, 29.76], [-2.69, 6.11, 6.91], [-0.82, 2.59, 6.9], [-0.14, 7.02, 7.98], [-3.38, 3.49, 7.98], [2.73, 7.76, 8.43], [0.8, 11.29, 8.43], [-2.7, 4.35, 10.57], [-0.83, 0.83, 10.57], [0.04, 10.59, 11.25], [3.48, 7.07, 11.25], [2.72, 9.77, 12.09], [-6.25, 6.25, 12.09], [-2.72, 6.25, 14.02], [-0.8, 2.72, 14.02], [0.0, 7.04, 14.82], [-3.52, 3.52, 14.82], [2.72, 7.84, 15.61], [0.8, 11.36, 15.61], [-2.72, 4.32, 17.54], [6.25, 7.84, 17.54], [0.0, 10.56, 18.34], [3.52, 7.04, 18.34], [2.72, 9.77, 19.14], [-6.25, 6.25, 19.14], [-2.72, 6.25, 21.06], [-0.8, 2.72, 21.06], [0.0, 7.04, 21.86], [-3.52, 3.52, 21.86], [2.72, 7.84, 22.66], [0.8, 11.36, 22.66], [-2.72, 4.32, 24.58], [6.25, 7.84, 24.58], [0.03, 10.58, 25.4], [3.44, 7.06, 25.24], [2.79, 9.78, 26.22], [0.78, 13.28, 26.19], [-2.69, 5.97, 28.55], [-1.04, 2.94, 28.14], [-0.25, 6.84, 29.71], [3.41, 10.63, 29.66], [2.14, 8.15, 29.13], [0.54, 11.86, 29.84], [4.33, 9.06, 48.86], [3.05, 7.79, 49.1], [1.5, 8.58, 48.32], [0.14, 7.22, 48.26], [3.24, 10.32, 46.35], [1.88, 8.97, 46.38], [0.32, 9.76, 45.51], [-1.04, 8.39, 45.52], [4.42, 9.16, 43.66], [3.06, 7.8, 43.64], [1.49, 8.57, 42.76], [0.12, 7.21, 42.77], [3.25, 10.33, 40.91], [1.88, 8.97, 40.9], [0.31, 9.75, 40.01], [-1.05, 8.38, 40.03], [4.42, 9.16, 38.17], [3.06, 7.8, 38.15], [1.49, 8.57, 37.27], [0.12, 7.21, 37.29], [3.26, 10.32, 35.42], [1.89, 8.96, 35.41], [0.32, 9.71, 34.56], [-1.08, 8.38, 34.51], [4.48, 9.11, 32.57], [3.09, 7.77, 32.63], [1.46, 8.46, 31.83], [0.04, 7.19, 31.75], [0.81, 5.54, 48.86], [-0.47, 4.27, 49.1], [-2.02, 5.06, 48.32], [-3.38, 3.7, 48.26], [-0.28, 6.8, 46.35], [-1.64, 5.44, 46.38], [-3.2, 6.24, 45.51], [-4.57, 4.86, 45.52], [0.9, 5.64, 43.66], [-0.47, 4.27, 43.64], [-2.04, 5.05, 42.76], [-3.4, 3.69, 42.77], [-0.28, 6.81, 40.91], [-1.64, 5.45, 40.9], [-3.21, 6.22, 40.01], [-4.58, 4.86, 40.03], [0.9, 5.64, 38.17], [-0.47, 4.27, 38.15], [-2.04, 5.05, 37.27], [-3.4, 3.69, 37.29], [-0.28, 6.83, 35.42], [-1.65, 5.46, 35.41], [-3.22, 6.25, 34.56], [-4.55, 4.84, 34.54], [0.87, 5.67, 32.69], [-0.5, 4.3, 32.74], [-2.12, 5.01, 32.08], [-3.37, 3.67, 31.72], [6.68, 6.71, 48.86], [5.4, 5.44, 49.1], [3.85, 6.24, 48.32], [2.49, 4.88, 48.26], [5.59, 7.98, 46.35], [4.23, 6.62, 46.38], [2.67, 7.41, 45.51], [1.3, 6.04, 45.52], [6.77, 6.81, 43.66], [5.4, 5.45, 43.64], [3.83, 6.22, 42.76], [2.47, 4.86, 42.77], [5.59, 7.99, 40.91], [4.23, 6.62, 40.9], [2.66, 7.4, 40.01], [1.29, 6.03, 40.03], [6.77, 6.81, 38.17], [5.4, 5.45, 38.15], [3.83, 6.22, 37.27], [2.47, 4.86, 37.29], [5.59, 7.98, 35.43], [4.23, 6.62, 35.41], [2.68, 7.39, 34.54], [1.29, 6.05, 34.55], [6.77, 6.82, 32.71], [5.41, 5.46, 32.7], [3.8, 6.13, 31.83], [2.43, 4.84, 31.88], [3.15, 3.19, 48.86], [1.88, 1.92, 49.1], [0.33, 2.72, 48.32], [-1.03, 1.35, 48.26], [2.07, 4.46, 46.35], [0.71, 3.1, 46.38], [-0.85, 3.89, 45.51], [-2.22, 2.52, 45.52], [3.25, 3.29, 43.66], [1.88, 1.93, 43.64], [0.31, 2.7, 42.76], [-1.05, 1.34, 42.77], [2.07, 4.47, 40.91], [0.71, 3.1, 40.9], [-0.86, 3.88, 40.01], [-2.23, 2.51, 40.03], [3.25, 3.29, 38.17], [1.88, 1.93, 38.15], [0.31, 2.7, 37.27], [-1.05, 1.34, 37.29], [2.07, 4.48, 35.43], [0.71, 3.11, 35.41], [-0.88, 3.86, 34.6], [-2.23, 2.48, 34.49], [3.25, 3.3, 32.72], [1.89, 1.93, 32.7], [0.32, 2.74, 31.89], [-0.95, 1.32, 31.7], [1.98, 11.41, 48.86], [0.71, 10.14, 49.1], [-0.84, 10.93, 48.32], [-2.2, 9.57, 48.26], [0.89, 12.67, 46.35], [-0.47, 11.31, 46.38], [5.02, 5.06, 45.51], [3.65, 3.69, 45.52], [2.07, 11.51, 43.66], [0.71, 10.14, 43.64], [-0.86, 10.92, 42.76], [-2.23, 9.56, 42.77], [0.9, 12.68, 40.91], [-0.47, 11.32, 40.9], [5.01, 5.05, 40.01], [3.64, 3.69, 40.03], [2.07, 11.51, 38.17], [0.71, 10.14, 38.15], [-0.86, 10.92, 37.27], [-2.23, 9.56, 37.29], [0.91, 12.67, 35.43], [-0.45, 11.3, 35.4], [5.01, 5.05, 34.56], [3.64, 3.69, 34.57], [2.1, 11.45, 32.69], [0.76, 10.06, 32.69], [-0.82, 10.92, 31.9], [-2.24, 9.66, 31.73], [-1.54, 7.88, 48.86], [-2.81, 6.61, 49.1], [-4.37, 7.41, 48.32], [-5.73, 6.05, 48.26], [-2.63, 9.15, 46.35], [-3.99, 7.79, 46.38], [1.5, 1.54, 45.51], [0.13, 0.17, 45.52], [-1.45, 7.99, 43.66], [-2.81, 6.62, 43.64], [-4.38, 7.4, 42.76], [-5.75, 6.03, 42.77], [-2.62, 9.16, 40.91], [-3.99, 7.8, 40.9], [1.49, 1.53, 40.01], [0.12, 0.16, 40.03], [-1.45, 7.99, 38.17], [-2.81, 6.62, 38.15], [-4.38, 7.4, 37.27], [-5.75, 6.03, 37.29], [-2.62, 9.17, 35.43], [-3.99, 7.8, 35.41], [1.48, 1.53, 34.56], [0.12, 0.16, 34.57], [-1.48, 8.06, 32.6], [-2.84, 6.67, 32.64], [-4.47, 7.37, 31.83], [-5.76, 5.98, 31.9]], "relaxed_positions_A": [[4.35, 6.11, 6.91], [-0.82, 9.63, 6.9], [6.91, 7.02, 7.98], [-3.38, 10.53, 7.98], [-4.32, 7.76, 8.43], [0.8, 4.24, 8.43], [4.34, 4.35, 10.57], [-0.83, 7.88, 10.57], [0.04, 3.55, 11.25], [-3.57, 7.07, 11.25], [2.72, 2.72, 12.09], [0.8, 6.25, 12.09], [4.32, 6.25, 14.02], [-0.8, 9.77, 14.02], [0.0, 0.0, 14.82], [3.52, 3.52, 14.82], [-4.32, 7.84, 15.61], [0.8, 4.32, 15.61], [4.32, 4.32, 17.54], [-0.8, 7.84, 17.54], [0.0, 3.52, 18.34], [-3.52, 7.04, 18.34], [2.72, 2.72, 19.14], [0.8, 6.25, 19.14], [4.32, 6.25, 21.06], [-0.8, 9.77, 21.06], [0.0, 0.0, 21.86], [3.52, 3.52, 21.86], [-4.32, 7.84, 22.66], [0.8, 4.32, 22.66], [4.32, 4.32, 24.58], [-0.8, 7.84, 24.58], [0.05, 3.49, 25.33], [-3.6, 7.03, 25.28], [-4.28, 9.75, 26.2], [0.77, 6.19, 26.18], [4.16, 6.18, 29.15], [-0.63, 9.81, 28.18], [-0.69, 0.67, 29.76], [-2.83, 10.11, 29.83], [-4.48, 7.98, 29.3], [1.02, 4.05, 29.74], [-2.69, 6.11, 6.91], [-0.82, 2.59, 6.9], [-0.14, 7.02, 7.98], [-3.38, 3.49, 7.98], [2.73, 7.76, 8.43], [0.8, 11.29, 8.43], [-2.7, 4.35, 10.57], [-0.83, 0.83, 10.57], [0.04, 10.59, 11.25], [3.48, 7.07, 11.25], [2.72, 9.77, 12.09], [-6.25, 6.25, 12.09], [-2.72, 6.25, 14.02], [-0.8, 2.72, 14.02], [0.0, 7.04, 14.82], [-3.52, 3.52, 14.82], [2.72, 7.84, 15.61], [0.8, 11.36, 15.61], [-2.72, 4.32, 17.54], [6.25, 7.84, 17.54], [0.0, 10.56, 18.34], [3.52, 7.04, 18.34], [2.72, 9.77, 19.14], [-6.25, 6.25, 19.14], [-2.72, 6.25, 21.06], [-0.8, 2.72, 21.06], [0.0, 7.04, 21.86], [-3.52, 3.52, 21.86], [2.72, 7.84, 22.66], [0.8, 11.36, 22.66], [-2.72, 4.32, 24.58], [6.25, 7.84, 24.58], [0.04, 10.57, 25.36], [3.44, 7.04, 25.25], [2.79, 9.78, 26.21], [0.77, 13.28, 26.21], [-2.67, 5.96, 28.6], [-1.08, 2.91, 28.13], [-0.23, 6.74, 29.81], [3.37, 10.65, 29.72], [2.01, 8.21, 29.14], [0.56, 11.94, 29.93], [4.32, 9.04, 48.89], [3.05, 7.77, 49.13], [1.5, 8.56, 48.35], [0.14, 7.2, 48.29], [3.23, 10.31, 46.38], [1.87, 8.95, 46.42], [0.32, 9.74, 45.55], [-1.05, 8.37, 45.55], [4.41, 9.14, 43.69], [3.05, 7.78, 43.67], [1.48, 8.55, 42.79], [0.11, 7.19, 42.81], [3.24, 10.31, 40.95], [1.87, 8.95, 40.93], [0.31, 9.73, 40.05], [-1.06, 8.36, 40.06], [4.41, 9.14, 38.2], [3.05, 7.78, 38.19], [1.48, 8.55, 37.3], [0.11, 7.19, 37.32], [3.25, 10.3, 35.45], [1.89, 8.94, 35.45], [0.31, 9.69, 34.59], [-1.08, 8.37, 34.55], [4.47, 9.1, 32.6], [3.08, 7.75, 32.67], [1.45, 8.44, 31.85], [0.03, 7.16, 31.82], [0.8, 5.52, 48.89], [-0.47, 4.25, 49.13], [-2.03, 5.04, 48.35], [-3.38, 3.68, 48.29], [-0.29, 6.78, 46.38], [-1.65, 5.42, 46.42], [-3.2, 6.22, 45.55], [-4.57, 4.84, 45.55], [0.89, 5.62, 43.69], [-0.47, 4.25, 43.67], [-2.04, 5.03, 42.79], [-3.41, 3.67, 42.81], [-0.28, 6.79, 40.95], [-1.65, 5.43, 40.93], [-3.22, 6.21, 40.05], [-4.58, 4.84, 40.06], [0.89, 5.62, 38.2], [-0.47, 4.25, 38.19], [-2.04, 5.03, 37.3], [-3.41, 3.67, 37.32], [-0.29, 6.81, 35.45], [-1.66, 5.44, 35.45], [-3.23, 6.23, 34.59], [-4.56, 4.83, 34.59], [0.87, 5.64, 32.73], [-0.51, 4.28, 32.78], [-2.11, 5.02, 32.06], [-3.37, 3.66, 31.77], [6.67, 6.69, 48.89], [5.4, 5.42, 49.13], [3.84, 6.22, 48.35], [2.48, 4.86, 48.29], [5.58, 7.96, 46.38], [4.22, 6.6, 46.42], [2.67, 7.39, 45.55], [1.3, 6.02, 45.55], [6.76, 6.79, 43.69], [5.4, 5.43, 43.67], [3.83, 6.21, 42.79], [2.46, 4.84, 42.81], [5.59, 7.97, 40.95], [4.22, 6.6, 40.93], [2.65, 7.38, 40.05], [1.29, 6.01, 40.06], [6.76, 6.79, 38.2], [5.4, 5.43, 38.19], [3.83, 6.21, 37.3], [2.46, 4.84, 37.32], [5.58, 7.97, 35.46], [4.22, 6.6, 35.45], [2.67, 7.38, 34.56], [1.28, 6.04, 34.6], [6.76, 6.81, 32.74], [5.4, 5.45, 32.73], [3.79, 6.11, 31.84], [2.42, 4.82, 31.93], [3.15, 3.17, 48.89], [1.87, 1.9, 49.13], [0.32, 2.7, 48.35], [-1.04, 1.33, 48.29], [2.06, 4.44, 46.38], [0.7, 3.08, 46.42], [-0.86, 3.87, 45.55], [-2.22, 2.5, 45.55], [3.24, 3.27, 43.69], [1.87, 1.91, 43.67], [0.31, 2.68, 42.79], [-1.06, 1.32, 42.81], [2.07, 4.45, 40.95], [0.7, 3.08, 40.93], [-0.87, 3.86, 40.05], [-2.23, 2.49, 40.06], [3.24, 3.27, 38.2], [1.87, 1.91, 38.19], [0.31, 2.68, 37.3], [-1.06, 1.32, 37.32], [2.06, 4.46, 35.46], [0.7, 3.09, 35.45], [-0.89, 3.85, 34.62], [-2.24, 2.47, 34.53], [3.24, 3.29, 32.75], [1.88, 1.92, 32.74], [0.31, 2.73, 31.9], [-0.96, 1.3, 31.74], [1.97, 11.39, 48.89], [0.7, 10.12, 49.13], [-0.85, 10.91, 48.35], [-2.21, 9.55, 48.29], [0.89, 12.65, 46.38], [-0.47, 11.29, 46.42], [5.01, 5.04, 45.55], [3.65, 3.67, 45.55], [2.07, 11.49, 43.69], [0.7, 10.12, 43.67], [-0.87, 10.9, 42.79], [-2.23, 9.54, 42.81], [0.89, 12.66, 40.95], [-0.47, 11.3, 40.93], [5.0, 5.03, 40.05], [3.63, 3.67, 40.06], [2.07, 11.49, 38.2], [0.7, 10.12, 38.19], [-0.87, 10.9, 37.3], [-2.23, 9.54, 37.32], [0.9, 12.65, 35.46], [-0.46, 11.29, 35.43], [5.0, 5.03, 34.58], [3.64, 3.67, 34.62], [2.1, 11.44, 32.72], [0.76, 10.04, 32.73], [-0.81, 10.91, 31.92], [-2.23, 9.65, 31.78], [-1.55, 7.86, 48.89], [-2.82, 6.6, 49.13], [-4.37, 7.39, 48.35], [-5.73, 6.03, 48.29], [-2.63, 9.13, 46.38], [-3.99, 7.77, 46.42], [1.49, 1.52, 45.55], [0.12, 0.15, 45.55], [-1.46, 7.97, 43.69], [-2.82, 6.6, 43.67], [-4.39, 7.38, 42.79], [-5.76, 6.01, 42.81], [-2.63, 9.14, 40.95], [-3.99, 7.78, 40.93], [1.48, 1.51, 40.05], [0.11, 0.15, 40.06], [-1.46, 7.97, 38.2], [-2.82, 6.6, 38.19], [-4.39, 7.38, 37.3], [-5.76, 6.01, 37.32], [-2.63, 9.15, 35.46], [-4.0, 7.78, 35.45], [1.47, 1.52, 34.59], [0.12, 0.15, 34.61], [-1.48, 8.04, 32.64], [-2.85, 6.66, 32.69], [-4.47, 7.36, 31.85], [-5.76, 5.97, 31.95]], "largest_force_eV_per_A": 0.077}, "notes_on_the_results": {"warnings": ["The joined cell has rearranged, moving an atom of Mg in MgTe₂ by 1.3 Å, and another search could end elsewhere."]}, "run_times": ["structure search with the learned potential PET-MAD and D3 (252 atoms): 699 s on 16 vCPUs (AMD EPYC).", "r²SCAN+rVV10 potentials and edges of a bulk crystal in our DFT code, 2 runs (4 to 12 atoms): 6 s each on 16 vCPUs (AMD EPYC, Intel Xeon).", "HSE06 band edges of a bulk crystal in our DFT code, 2 runs (4 to 12 atoms): 9 to 18 s each on 16 vCPUs (AMD EPYC, Intel Xeon).", "r²SCAN+rVV10 relaxation of a slab in our DFT code, 3 runs (84 to 252 atoms): 56 to 1,208 s each on 16 vCPUs (AMD EPYC).", "r²SCAN+rVV10 single point of a slab in our DFT code, 3 runs (84 to 252 atoms): 28 to 414 s each on 16 vCPUs (AMD EPYC)."]}